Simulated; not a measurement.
{"formula": "Mg3Pd2Ga", "space_group": "Fd-3m", "property": "orbital make-up of the electronic states", "method": {"name": "r²SCAN, with Löwdin's projections of the states", "program": "our DFT code", "known_error": "In our tests on 61 crystals, our DFT code and VASP agreed within 0.05 eV on a centre and 1 point on a share nine times in ten, but another choice of orbitals often changes a share by 10 to 60% of itself, and typically moves a centre by 0.1 eV, or by 0.3 for an early metal's d and 0.7 for a metal's p."}, "notes": ["Our DFT code projects the states on free atoms' orbitals, made orthogonal by Löwdin's method, and our own script averages over energy, so counts and shares are approximate.", "A shell's centre is the mean energy of the middle 80% of its filled states, over all its element's atoms, and its marks are the means around their 10% and 90% points. Its count includes its share of the bonds, so a formally empty shell has one too.", "Energies are from the Fermi level, and states are counted down to −12 eV, or −17 for Ga 4s and Ga 4p. A shell may have gaps between its marks, so its centre is a mean and needn't be a level. Weight in a distant band can pull a mark far out, and the centre too.", "Densities of states are of both spins, and are converged to about 5%, except beside narrow peaks and in dips. Those at the Fermi level are averaged over about 0.1 eV, so beside a steep edge they take in its tail."], "caution": "Some of these results are doubtful; see the notes after them.", "values": {"filled_shells": {"Pd 4d": {"electrons_per_atom": 9.5, "centre_eV": -3.38, "lower_mark_eV": -4.7, "upper_mark_eV": -2.2}, "Ga 4s": {"electrons_per_atom": 1.4, "centre_eV": -6.5, "lower_mark_eV": -8.8, "upper_mark_eV": -1.0}, "Ga 4p": {"electrons_per_atom": 2.7, "centre_eV": -3.38, "lower_mark_eV": -5.7, "upper_mark_eV": -0.4}}, "states_at_the_fermi_level_per_eV_per_atom": 0.4, "mean_states_per_eV_per_atom_in_ranges_from_the_fermi_level": {"−1.5 to 0 eV": 0.36, "−0.3 to 0 eV": 0.41, "0 to 0.3 eV": 0.28, "0 to 1.5 eV": 0.24}, "shares_at_the_fermi_level_percent": {"Ga 4p": 30, "Pd 4d": 18, "Ga 4s": 4, "the rest": 49}, "states_at_the_fermi_level_per_eV_per_atom_of_its_element": {"Pd 4d": 0.21, "Ga 4s": 0.088, "Ga 4p": 0.72}}, "structure": {"origin_choice": 2, "cell": {"a": 11.846}, "sites": [["Mg", "48f", 0.4299, 0.125, 0.125], ["Pd", "32e", 0.2137, 0.2137, 0.2137], ["Ga", "16c", 0, 0, 0]], "relaxed_in": "r²SCAN", "starting_structure": "a guess, made by putting other elements into another crystal's structure, and relaxing or resizing it with learned potentials"}, "ground_state": {"method": "r²SCAN", "program": "our DFT code", "energy_above_hull_meV_per_atom": 0, "magnetic_order": "none"}, "notes_on_the_results": {"notes": ["Within 1.5 eV of the Fermi level the density of states, per eV and atom and averaged over about 0.1 eV, is highest (0.46) at −0.20 eV. Within 1.5 eV of the Fermi level it is lowest (0.13) at +1.25 eV.", "The rest of the states lies in shells that aren't named, such as most elements' outer s, or in no orbital, as between the atoms. At the Fermi level it is so large that the named shells are a poor description. Most metals' empty p shells aren't projected on, so their neighbours' counts and shares take in part of that weight."]}, "run_times": {"this_property": ["Our DFT code, r²SCAN single point with density of states (24 atoms, 5×5×5 k-mesh, 10×10×10 k-mesh for the density of states): 37 s on 16 vCPUs (Intel Xeon)."]}}